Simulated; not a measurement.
{"formula": "Fr2ZnF5", "space_group": "P4/mmm", "property": "effective masses", "method": {"name": "r²SCAN without spin–orbit coupling or phonons, as the bare bands' conductivity masses, averaged over each edge's carriers at 300 K", "program": "The DFT code and BoltzTraP2 26.3.1", "known_error": "We have no test on magnets or on bands as narrow as its electrons', whose masses depend strongly on the functional, and whose real carriers often hop as small polarons."}, "notes": ["A carrier's mass is the harmonic mean over directions.", "The distance to the next band is the least at one k-point, among the states within 0.1 eV of the edge.", "The moments are held in their order, which a real crystal may have lost at 300 K. Another order, even of nearly the same energy, can halve or double a heavy mass.", "Values are capped at 50 mₑ. A heavier mass is only rough, and the interpolation's noise can make it far too light.", "The remaining notes are on the crystal's structure and ground state.", "Nearly all the compounds of Fr from which the hull is built are copies of like elements' compounds, so a missing competing phase is likelier than usual.", "By the formula's charges, its anions' p bands have holes, which r²SCAN tends to spread too far. A real crystal would probably trap those, on single anions or between two, and so have a wider gap.", "r²SCAN can choose the wrong magnetic order, or give one to a crystal that really has none."], "caution": "Some of these results are doubtful; see the notes after them.", "structure": {"cell": {"a": 6.537, "c": 4.242}, "sites": [["Fr", "2e", 0, 0.5, 0.5], ["Zn", "1a", 0, 0, 0], ["F", "1b", 0, 0, 0.5], ["F", "4j", 0.2032, 0.2032, 0]], "relaxed_in": "r²SCAN", "starting_structure": "a guess, made by putting other elements into another crystal's structure, with its cell estimated from like compounds, by learned potentials and a fit to DFT's volumes"}, "values": {"electron_mass_mₑ": "over 50", "electron_masses_by_direction_mₑ": {"in the ab plane": "over 50", "along c": "over 50"}, "electron_density_of_states_mass_mₑ": 15, "effective_density_of_conduction_states_at_300_K_per_cm3": 1.4e+21, "distance_to_the_next_conduction_band_of_its_spin_eV": "over 5", "hole_mass_mₑ": 2.7, "hole_masses_by_direction_mₑ": {"in the ab plane": "over 50", "along c": 0.91}, "hole_density_of_states_mass_mₑ": 11, "effective_density_of_valence_states_at_300_K_per_cm3": 9.4e+20, "distance_to_the_next_valence_band_of_its_spin_eV": 0.36}, "ground_state": {"method": "r²SCAN", "program": "dft", "energy_above_hull_meV_per_atom": 0, "magnetic_order": "antiferromagnetic", "kind_of_order_is_decided_in_this_method": false}, "notes_on_the_results": {"notes": ["Electrons: 57 mₑ in the ab plane and 73 along c, with a harmonic mean of 61. Their density-of-states mass, with all bands and valleys, is 14.8 mₑ. At the edge's own wavevector, the next band of its spin lies 5.34 eV higher. Among the states within 0.1 eV of the edge, that vertical distance is no smaller.", "Holes: 1300 mₑ in the ab plane and 0.91 along c, with a harmonic mean of 2.74. Their density-of-states mass, with all bands and valleys, is 11.2 mₑ. At the edge's own wavevector, the next band of its spin lies 0.45 eV lower. Among the states within 0.1 eV of the edge, that vertical distance falls to about 0.36 eV.", "The gap of these bands, 0.23 eV, is well under HSE06's, 1.58, so their edges may be other states than the real ones, or have other shapes.", "The magnetic cell is twice as large as the crystal's primitive cell. That folds the bands, so the next band can be the same one, brought from another wavevector.", "The remaining notes are on the crystal's structure and ground state.", "The magnetic order is undecided, since the lowest states are too close to rank with confidence.", "The gap depends on the order: in r²SCAN and on the same k-points, another state, with a net moment of 1.0 μB per formula unit, has no gap."]}, "run_times": {"this_property": ["r²SCAN single point with band energies, 6 runs (16 atoms, 256 k-points, spin-polarised): from 41 s (bands at 27 k-points) to 3.2 min (bands at 320 k-points) on 16 vCPUs (Intel Xeon), summing to 9.2 min.", "BoltzTraP2, band interpolation and Boltzmann transport (16 atoms, 8 bands, 164 irreducible k-points): 5 s on 4 vCPUs (AMD EPYC).", "Together these used 2.5 vCPU-hours."]}}